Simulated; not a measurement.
{"title": "O dissolved in hexagonal NbN, between its sites and at its vacancies", "series": ["Light impurities in hexagonal NbN, at N vacancies", "Light impurities in hexagonal NbN, at Nb vacancies", "Light impurities in hexagonal NbN, between the sites", "O in conducting nitrides, at vacancies", "O in conducting nitrides, between the sites"], "method": "Plane-wave PAW DFT in VASP 6.6.1, in a neutral periodic cell of the ideal crystal, of fixed size, with no spin–orbit coupling. The supercells have no spin, though PBEsol tested the guest's main structures for a moment. The learned potentials PET-OMat-S 1.0 and PET-MAD-S 1.6 proposed structures and shaped the optimiser's steps, and give none of the values. r²SCAN relaxed them with quicker settings: a coarse 2×2×2 k-mesh, a smearing of 0.2 eV, a cutoff of 400 eV, and softer PAW datasets, some with fewer semicore shells. Those also gave the guest's force constants, by central differences with the host held still. Its final energies are single points at 500 eV, with the recommended or harder datasets, on a 5×5×5 mesh in the coarse mesh's density (Harris's energy), extrapolated from a smearing of 0.1 eV to none. For those each structure was given any symmetry that it had within 0.1 Å, and stretched to those datasets' lattice, which was relaxed at 800 eV. r²SCAN+rVV10, PBEsol and RPBE gave single points at those structures on the coarse mesh, stretched to each one's own lattice (for r²SCAN+rVV10 only to first order, by the pressure), and take r²SCAN's correction for the mesh and its force constants. Each relaxed its own gases and elements.", "search": "Each potential relaxed the guest from starts all over the crystal and within 2.8 Å of each vacancy, and shook the lowest forms. Forms with a neighbour of another element in the vacancy, and the guest at that neighbour's site, were also sought. r²SCAN screened the unlike low ones by single points, and relaxed the likeliest. A lower form can be missed, and the guest meets no other defect or guest. Twenty random cases were searched again, harder and from another seed but with the same potentials. They gave no lower interstitial, and one trap that was 0.04 eV lower. ", "definitions": "A solution energy is that of putting one guest atom in the crystal, in the lowest form found, and is positive where that costs energy. It's static unless it has the zero-point energies, of the guest and the gas alone. At a vacancy the guest may take the empty site or lie beside it, and the removed atom joins its own pure element (N₂ gas; body-centred cubic Nb), so those energies are lower in a crystal that is poor in that element, and the sites are not for one equilibrium. A binding energy is that gained when an interstitial guest meets a vacancy that is already there. A solubility is the guests per host atom in equilibrium with 1 bar of each named gas, for an ideal gas and guests that don't meet. Above about −2 it only says how far the guest's activity must fall for the solution to be dilute, and any compound that the guest forms with the host would cap it. Values at a temperature count the guest's own harmonic vibrations and its equivalent places, but not the host's vibrations, expansion, melting or changes of phase, which can be worth a decade or two. A relaxation volume is the defect's swelling of the crystal at a fixed shape: the rise in the cell's pressure times its volume, over the bulk modulus for an even scaling of the perfect crystal. A free crystal's can differ much where the crystal is anisotropic or its atoms shift under pressure, and a small one even in sign. The strain energy is roughly what the even swelling would release, and hasn't been taken off.", "known_errors": "We found no sound measurement for this sort of guest and host, so these values are unchecked. In tests, a still finer mesh moved solution and binding energies by up to 0.07 eV (6%) in eight cases, harder datasets at 600 eV by up to 0.04 eV (1%) in six, and a self-consistent density moved five solution energies by up to 0.03 eV (1%). Seventeen metals' vacancies were within 3% of a second program's. The fine mesh's own correction can be 0.6 eV (20 to 60%), so the other methods, which borrow it, aren't wholly independent. The cell's size wasn't tested. Relaxation volumes come from the coarse mesh, and were up to 12% off for five interstitials, and probably about 20% for copper's vacancy, though one doubtful test gave 50%.", "host": {"name": "hexagonal NbN", "structure": "WC type", "space_group": "P-6m2 (187)", "r²SCAN lattice constants, Å": [2.952, 2.952, 2.875], "r²SCAN bulk modulus, under a uniform stretch with no relaxation, GPa": 333, "supercell": "128 sites, about 12 Å or more from their images", "formation energy, eV per atom": {"r²SCAN": -1.34, "r²SCAN+rVV10": -1.41, "PBEsol": -1.35, "RPBE": -0.97}, "r²SCAN mean Bader charges, e": {"Nb": 1.58, "N": -1.58}}, "forms": {"as an interstitial": {"solution energy, eV": {"from O₂ gas": {"static": {"r²SCAN": 0.16, "r²SCAN+rVV10": 0.08, "PBEsol": 0.38, "RPBE": 0.67}, "with zero-point energies": {"r²SCAN": 0.24, "r²SCAN+rVV10": 0.15, "PBEsol": 0.46, "RPBE": 0.75}}, "from H₂O, leaving H₂": {"static": {"r²SCAN": 2.65, "r²SCAN+rVV10": 2.56, "PBEsol": 3.02, "RPBE": 3.04}, "with zero-point energies": {"r²SCAN": 2.47, "r²SCAN+rVV10": 2.39, "PBEsol": 2.85, "RPBE": 2.87}}}, "agreement": "r²SCAN, r²SCAN+rVV10, PBEsol and RPBE put the static solution energy from O₂ gas from 0.08 to 0.67 eV, a spread of 369% of r²SCAN's value.", "log₁₀ of the solubility in this form": {"under O₂": {"100 °C": {"r²SCAN": -8.1, "r²SCAN+rVV10": -7.0, "PBEsol": -11.1, "RPBE": -15.1}, "400 °C": {"r²SCAN": -6.9, "r²SCAN+rVV10": -6.3, "PBEsol": -8.6, "RPBE": -10.7}, "800 °C": {"r²SCAN": -6.3, "r²SCAN+rVV10": -5.9, "PBEsol": -7.3, "RPBE": -8.7}}, "under H₂O and H₂": {"100 °C": {"r²SCAN": -36.4, "r²SCAN+rVV10": -35.3, "PBEsol": -41.5, "RPBE": -41.8}, "400 °C": {"r²SCAN": -21.4, "r²SCAN+rVV10": -20.8, "PBEsol": -24.2, "RPBE": -24.4}, "800 °C": {"r²SCAN": -14.3, "r²SCAN+rVV10": -13.9, "PBEsol": -16.1, "RPBE": -16.2}}}, "r²SCAN's lowest form": {"form": "The guest lies 1.72 Å from the nearest site, which is one of Nb.", "guest's nearest atoms' distances, Å": {"Nb": [1.88, 1.88, 1.88], "N": [2.38, 2.38, 2.38, 2.38, 2.38, 2.38]}, "guest's Bader charge, e": -1.12, "guest's Bader volume, Å³": 7.3, "quanta of the guest's vibrations, meV": [45, 106, 106], "relaxation volume, Å³": 10.1, "strain energy of the fixed cell, eV": 0.07, "atoms around the guest (x y z from it, Å)": "Nb -1.63 -0.94 0.00; Nb 1.63 -0.94 0.00; Nb 0.00 1.88 0.00; N -1.58 0.91 1.53; N -1.58 0.91 -1.53; N 1.58 0.91 1.53; N 1.58 0.91 -1.53; N 0.00 -1.82 1.53; N 0.00 -1.82 -1.53; Nb -1.49 -0.86 2.90; Nb -1.49 -0.86 -2.90; Nb 1.49 -0.86 2.90; Nb 1.49 -0.86 -2.90; Nb 0.00 1.72 2.90; Nb 0.00 1.72 -2.90; Nb -2.98 1.72 0.00; Nb 2.98 1.72 0.00; Nb 0.00 -3.44 0.00"}}, "at the N vacancy": {"lone vacancy's formation energy, eV": {"r²SCAN": 4.63, "r²SCAN+rVV10": 4.84, "PBEsol": 4.67, "RPBE": 3.76}, "solution energy, with the making of the vacancy, eV": {"from O₂ gas": {"static": {"r²SCAN": -1.38, "r²SCAN+rVV10": -1.36, "PBEsol": -1.07, "RPBE": -1.19}, "with zero-point energies": {"r²SCAN": -1.35, "r²SCAN+rVV10": -1.32, "PBEsol": -1.04, "RPBE": -1.16}}, "from H₂O, leaving H₂": {"static": {"r²SCAN": 1.1, "r²SCAN+rVV10": 1.13, "PBEsol": 1.57, "RPBE": 1.17}, "with zero-point energies": {"r²SCAN": 0.88, "r²SCAN+rVV10": 0.91, "PBEsol": 1.35, "RPBE": 0.96}}}, "binding energy, eV": {"static": {"r²SCAN": 6.18, "r²SCAN+rVV10": 6.28, "PBEsol": 6.13, "RPBE": 5.63}, "with zero-point energies": {"r²SCAN": 6.22, "r²SCAN+rVV10": 6.32, "PBEsol": 6.17, "RPBE": 5.67}}, "agreement": "r²SCAN, r²SCAN+rVV10, PBEsol and RPBE put the static binding energy from 5.63 to 6.28 eV, a spread of 11% of r²SCAN's value.", "log₁₀ of the vacancies per host atom that would trap half of the guests": {"100 °C": {"r²SCAN": -84.4, "r²SCAN+rVV10": -85.8, "PBEsol": -83.7, "RPBE": -77.0}, "400 °C": {"r²SCAN": -47.1, "r²SCAN+rVV10": -47.8, "PBEsol": -46.7, "RPBE": -43.0}, "800 °C": {"r²SCAN": -29.8, "r²SCAN+rVV10": -30.3, "PBEsol": -29.6, "RPBE": -27.2}}, "in r²SCAN": {"form": "The guest is on a site of N, 0.0 Å from its centre.", "guest's nearest atoms' distances, Å": {"Nb": [2.27, 2.27, 2.27, 2.27, 2.27, 2.27], "N": [2.9, 2.9]}, "guest's Bader charge, e": -1.3, "guest's Bader volume, Å³": 9.4, "quanta of the guest's vibrations, meV": [55, 56, 56], "relaxation volume, Å³": 0.6, "strain energy of the fixed cell, eV": 0.0, "atoms around the guest (x y z from it, Å)": "Nb 0.00 -1.73 -1.47; Nb 0.00 -1.73 1.47; Nb -1.50 0.87 -1.47; Nb -1.50 0.87 1.47; Nb 1.50 0.87 -1.47; Nb 1.50 0.87 1.47; N 0.00 0.00 2.90; N 0.00 0.00 -2.90; N 2.96 0.00 0.00; N -2.96 0.00 0.00; N -1.48 2.56 0.00; N 1.48 2.56 0.00; N 1.48 -2.57 0.00; N -1.48 -2.57 0.00"}}, "at the Nb vacancy": {"lone vacancy's formation energy, eV": {"r²SCAN": 3.68, "r²SCAN+rVV10": 3.89, "PBEsol": 3.69, "RPBE": 3.07}, "solution energy, with the making of the vacancy, eV": {"from O₂ gas": {"static": {"r²SCAN": 3.01, "r²SCAN+rVV10": 3.1, "PBEsol": 3.01, "RPBE": 2.81}, "with zero-point energies": {"r²SCAN": 3.06, "r²SCAN+rVV10": 3.15, "PBEsol": 3.07, "RPBE": 2.87}}, "from H₂O, leaving H₂": {"static": {"r²SCAN": 5.5, "r²SCAN+rVV10": 5.59, "PBEsol": 5.65, "RPBE": 5.18}, "with zero-point energies": {"r²SCAN": 5.3, "r²SCAN+rVV10": 5.39, "PBEsol": 5.45, "RPBE": 4.99}}}, "binding energy, eV": {"static": {"r²SCAN": 0.82, "r²SCAN+rVV10": 0.87, "PBEsol": 1.06, "RPBE": 0.93}, "with zero-point energies": {"r²SCAN": 0.85, "r²SCAN+rVV10": 0.89, "PBEsol": 1.09, "RPBE": 0.96}}, "agreement": "r²SCAN, r²SCAN+rVV10, PBEsol and RPBE put the static binding energy from 0.82 to 1.06 eV, a spread of 29% of r²SCAN's value.", "log₁₀ of the vacancies per host atom that would trap half of the guests": {"100 °C": {"r²SCAN": -12.3, "r²SCAN+rVV10": -12.9, "PBEsol": -15.5, "RPBE": -13.7}, "400 °C": {"r²SCAN": -7.2, "r²SCAN+rVV10": -7.6, "PBEsol": -9.0, "RPBE": -8.0}, "800 °C": {"r²SCAN": -4.9, "r²SCAN+rVV10": -5.1, "PBEsol": -6.0, "RPBE": -5.4}}, "in r²SCAN": {"form": "The guest lies 1.36 Å from the nearest site, which is one of Nb. Site with no atom of its own within 0.7 Å: Nb (1.4 Å from the guest).", "guest's nearest atoms' distances, Å": {"Nb": [1.9, 1.9], "N": [2.35, 2.35, 2.35, 2.35]}, "guest's Bader charge, e": -1.03, "guest's Bader volume, Å³": 9.6, "quanta of the guest's vibrations, meV": [49, 71, 88], "relaxation volume, Å³": 1.3, "strain energy of the fixed cell, eV": 0.0, "atoms around the guest (x y z from it, Å)": "Nb -1.76 -0.72 0.00; Nb -0.25 1.88 0.00; N 1.25 1.21 1.58; N 1.25 1.21 -1.58; N -0.43 -1.69 1.58; N -0.43 -1.69 -1.58; N -1.83 1.06 1.52; N -1.83 1.06 -1.52; Nb 1.19 -0.69 2.77; Nb 1.19 -0.69 -2.77; Nb 2.62 1.90 0.00; Nb -0.33 -3.22 0.00; Nb -1.80 -0.70 2.90; Nb -1.80 -0.70 -2.90; Nb -0.29 1.90 2.90; Nb -0.29 1.90 -2.90"}}}, "run_times": ["a perfect crystal, relaxed in r²SCAN in VASP, 3 runs (1 to 2 atoms): 56 to 270 s each on 32 vCPUs (AMD EPYC).", "a perfect crystal, relaxed in PBEsol in VASP, 2 runs (1 to 2 atoms): 43 to 106 s each on 32 vCPUs (AMD EPYC).", "a perfect crystal, relaxed in RPBE in VASP, 2 runs (1 to 2 atoms): 41 to 94 s each on 32 vCPUs (AMD EPYC).", "a perfect crystal, relaxed in r²SCAN+rVV10 in VASP, 2 runs (1 to 2 atoms): 102 to 156 s each on 32 vCPUs (AMD EPYC).", "a reference gas, relaxed in r²SCAN in VASP, with its vibrations, 4 runs (2 to 3 atoms): 197 to 478 s each on 16 vCPUs (AMD EPYC).", "a reference gas, relaxed in PBEsol in VASP, with its vibrations, 4 runs (2 to 3 atoms): 131 to 297 s each on 16 vCPUs (AMD EPYC, Intel Xeon).", "a reference gas, relaxed in RPBE in VASP, with its vibrations, 4 runs (2 to 3 atoms): 90 to 297 s each on 16 vCPUs (AMD EPYC, Intel Xeon).", "a reference gas, relaxed in r²SCAN+rVV10 in VASP, with its vibrations, 4 runs (2 to 3 atoms): 550 to 1,448 s each on 16 vCPUs (AMD EPYC).", "single points in r²SCAN and r²SCAN+rVV10 in VASP, with Bader charges by critic2, and r²SCAN's levels on the fine mesh, 8 runs (127 to 129 atoms): 3,062 to 9,518 s each on 32 vCPUs (AMD EPYC).", "a PBEsol single point in VASP, on the coarse mesh, 8 runs (127 to 129 atoms): 879 to 1,380 s each on 16 vCPUs (AMD EPYC, Intel Xeon).", "a RPBE single point in VASP, on the coarse mesh, 8 runs (127 to 129 atoms): 1,156 to 2,000 s each on 16 vCPUs (AMD EPYC, Intel Xeon).", "a search for forms and paths with the learned potential PET-OMat-S 1.0, which only proposes structures (129 atoms): 2,127 s on 8 vCPUs (AMD EPYC).", "a search for forms and paths with the learned potential PET-MAD-S 1.6, which only proposes structures (129 atoms): 1,653 s on 8 vCPUs (AMD EPYC).", "the choice of the next runs, with any further paths from the learned potential PET-OMat-S 1.0, 7 runs: 2 to 4 s each on 4 vCPUs (AMD EPYC, Intel Xeon).", "a r²SCAN single point in VASP, to screen a proposed structure, 36 runs (128 to 129 atoms): 607 to 1,414 s each on 16 vCPUs (AMD EPYC, Intel Xeon).", "a r²SCAN relaxation in VASP, with the guest's force constants, 3 runs (128 to 129 atoms): 2,595 to 3,612 s each on 32 vCPUs (AMD EPYC, Intel Xeon).", "a r²SCAN search for a saddle in VASP, with the guest's force constants and a descent to its ends, 4 runs (129 atoms): 4,447 to 7,849 s each on 32 vCPUs (AMD EPYC, Intel Xeon).", "a r²SCAN search for a saddle in VASP, from an elastic band, with the guest's force constants and a descent to its ends (129 atoms): 26,390 s on 32 vCPUs (AMD EPYC).", "PBEsol single points in VASP, with and without spin, 4 runs (128 to 129 atoms): 2,110 to 3,031 s each on 16 vCPUs (AMD EPYC, Intel Xeon).", "a search for single sites' forms with the learned potential PET-MAD-S 1.6, which only proposes structures, 2 runs (127 atoms): 447 to 590 s each on 4 vCPUs (AMD EPYC, Intel Xeon).", "a search for single sites' forms with the learned potential PET-OMat-S 1.0, which only proposes structures, 2 runs (127 atoms): 361 to 445 s each on 4 vCPUs (AMD EPYC).", "a r²SCAN relaxation in VASP, 2 runs (127 atoms): 1,108 to 2,052 s each on 32 vCPUs (AMD EPYC).", "a search for the guest's forms at a vacancy with the learned potential PET-OMat-S 1.0, which only proposes structures, 4 runs (128 atoms): 116 to 182 s each on 8 vCPUs (AMD EPYC).", "a search for the guest's forms at a vacancy with the learned potential PET-MAD-S 1.6, which only proposes structures, 2 runs (128 atoms): 133 to 417 s each on 8 vCPUs (AMD EPYC)."]}